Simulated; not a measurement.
{"material": "Pm-3n Mo₃Ga(100) on Cmc2₁ Cs₂Se₃(010)", "family": "metals on semiconductors and insulators", "design": {"substrate": "Cs2Se3", "film": "Mo3Ga", "fit": 1}, "method": "Our DFT code. r²SCAN+rVV10 with PAW at 480 eV and a dipole correction, on two stoichiometric slabs that meet at one interface, in vacuum. A metal's slab is about 12 Å thick, and another's about 18 to 22 Å, or less in the densest crystals. The learned potential PET-MAD, with D3, thins the strained film, relaxes each slab's far face, and searches the placings of a few stored endings. It moves a magnetic metal, and some other magnets, only as a whole, and those thin as a usual metal does. For up to three pairs of endings, DFT then relaxes up to 6 Å on each side of the interface, with the rest of the film rigid, and the same atoms of each slab alone. The values are those of the pair with the highest work of separation less the cost of its two cuts, which is the potential's less what the bare slabs gain in DFT. Band edges are the unstrained bulk crystals' in HSE06, plus spin–orbit shifts from r²SCAN in VASP where an element is as heavy as Cu (in a magnet, only with Se, Br, Te or I). They are lined up by the atoms' potentials in each slab's middle, and followed to the interface along any field there. Where a metal's carriers enter r²SCAN's own bands, they are read just behind the relaxed atoms. The crystals were relaxed once beforehand in VASP's r²SCAN+rVV10, and PET-MAD ranked their faces.", "check_against_measurements": {"summary": "The barriers were compared with published measurements on 249 pairs, whatever face was measured and with a pair's two barriers related by its measured gap, and were 0.45 eV off for electrons and 0.53 for holes (root mean square), with the largest misses on wide gaps. Their differences between two substrates under one metal beat predicting none, though for electrons only narrowly without the gaps of over 5 eV, but those between two metals on one substrate didn't: they were 0.44 eV off against 0.38, though 70% of those measured at 0.2 eV or more had the right sign. The works were compared with those of 62 pairs, mostly from liquid drops on ceramics or glass and then raised by 28% (the median by which the solid metals' calculated surface energies exceed their liquids' measured surface tensions), and were 0.76 J/m² too high on average, most of all on nitrides, SiC and diamond, and their differences were worse than predicting none (1.04 against 0.54 J/m²). The dipole is unchecked. Where two metals' barriers were calculated to differ by 0.65 eV or more, the measured difference was typically a third of that, so a ranking of metals is the calculation's, and may not hold in real contacts. The 25 electron barriers that were calculated at 0.6 eV or less, with 1.5 eV or more for holes, were 0.5 eV too low on average. About a fifth of the library was added after this comparison: most of its magnets, ordered alloys and semimetals, every crystal of over 24 atoms, and those with Pr, Nd or a noble gas. Eleven electron barriers with those metals, seven of them Cr's, were then 0.77 eV off, or 0.43 without Cr on BN, which was 2.2 eV too low. Three more were stopped unfinished.", "properties": {"electron barrier": {"bar": "missed, with an error in a change of substrate of 0.63 eV, against a bar of 0.40 and 1.31 for predicting no change", "least_change_taken_as_resolved": "0.65 eV"}, "hole barrier": {"bar": "missed, with an error in a change of substrate of 0.80 eV, against a bar of 0.40 and 1.71 for predicting no change", "least_change_taken_as_resolved": "0.8 eV"}}, "failed": {"a barrier's change between two metals on one substrate": "an error of 0.44 eV, against a bar of 0.40 and 0.38 for predicting no change", "work of separation": "an error in a change of 1.04 J/m², against a bar of 0.45 and 0.54 for predicting no change"}}, "known_limit": "Against measurements of liquid metals on crystals with a gap, this method's works of separation did worse than predicting no change. They are those of ideal, clean faces, and can be many times the measured ones, above all on diamond, SiC and nitrides.", "no_result": "In the learned potential PET-MAD the two crystals' atoms mix at once, so the search found no abrupt interface.", "run_times": ["r²SCAN+rVV10 potentials and edges of a bulk crystal in our DFT code (10 atoms): 11 s on 16 vCPUs (Intel Xeon).", "HSE06 band edges of a bulk crystal in our DFT code (10 atoms): 37 s on 16 vCPUs (Intel Xeon)."]}